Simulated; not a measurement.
{"series": "Reactions of NbI5 in the gas: insertion at Nb–I", "what_changes": "the other molecule", "about": "These values are gathered from the members' own records, and the series may have further members that aren't given here. A pair of members is compared in the methods that have both. The methods disagree on it if two put it in opposite orders, each by more than any stated margin, and it's otherwise too close to tell if one is within that margin. Signs are counted likewise. A percentage is null where the mean size is within the margin. Agreement between methods doesn't show that they're right.", "quantities": [{"quantity": "the reaction's enthalpy at 298 K, in kJ/mol", "methods_and_checks": ["Single points in def2-TZVPD in PySCF, on ωB97X-D3(BJ) structures (or in a few cases ωB97X-V's) that the learned potential OrbMol-v2 proposed, with harmonic thermal terms. Each is one reaction of free molecules in the gas, which was listed by rule, and the pair may react faster in another way. Against measurements on small molecules, ωB97M-V missed three of our five marks. Its reaction enthalpies are off by 7 kJ/mol on average (8%) in 27 cases with no transition metal, which passed, and by 20 (24%) in 14 with one, which missed. Its 16 rates of abstraction are off threefold on average, which passed. Its 12 other rates are off twentyfold, and their changes between like cases by 106%, which missed. The worst are its only two of transition metals: Ti(NMe2)4 with NH3 is ten million times too slow, for no known reason, and Fe(CO)4 with H2, which changes spin, 20,000 times too fast. Its 20 activation energies are off by 7 kJ/mol (42%), which missed. In that order CCSD(T), which lacks that Ti case, is off by 6%, 16%, elevenfold, eightfold and 21%. Four more cases have no calculated rate. Nearly all the rates are of silanes and germanes, and none is of Mo, W, Ru, Rh or Ir, nor of an exchange between centres, a silylation, an addition to an oxo or a transfer of O."], "members": [{"member": "NbI5 + SiCl2 → Nb(SiCl2I)I4", "note": "Its own record has doubts.", "ωB97M-V": -140.5, "PW6B95-D3(BJ)": -152.9, "PBE0-D3(BJ)": -158.4, "r²SCAN-D4": -138.7}, {"member": "NbI5 + SiF2 → Nb(SiF2I)I4", "note": "Its own record has doubts.", "ωB97M-V": -134.4, "PW6B95-D3(BJ)": -144.1, "PBE0-D3(BJ)": -150.5, "r²SCAN-D4": -142.0}, {"member": "NbI5 + SiH2 → Nb(SiH2I)I4", "note": "Its own record has doubts.", "ωB97M-V": -247.2, "PW6B95-D3(BJ)": -255.7, "PBE0-D3(BJ)": -260.4, "r²SCAN-D4": -244.2}], "agreement": {"margin": 4.0, "all methods": {"on_each_member's_sign": {"agree": 3, "disagree": 0}, "on_each_pair's_order": {"agree": 2, "disagree": 0, "too_close_to_tell": 1}}, "PW6B95-D3(BJ) against ωB97M-V": {"on_each_member's_sign": {"agree": 3, "disagree": 0}, "on_each_pair's_order": {"agree": 3, "disagree": 0}, "mean_difference": -10.2, "mean_absolute_difference_as_percent_of_the_mean_size": 5.9, "mean_absolute_difference_in_changes_between_members_as_percent_of_their_mean_size": 3.5}, "PBE0-D3(BJ) against ωB97M-V": {"on_each_member's_sign": {"agree": 3, "disagree": 0}, "on_each_pair's_order": {"agree": 3, "disagree": 0}, "mean_difference": -15.7, "mean_absolute_difference_as_percent_of_the_mean_size": 9.0, "mean_absolute_difference_in_changes_between_members_as_percent_of_their_mean_size": 4.2}, "r²SCAN-D4 against ωB97M-V": {"on_each_member's_sign": {"agree": 3, "disagree": 0}, "on_each_pair's_order": {"agree": 2, "disagree": 0, "too_close_to_tell": 1}, "mean_difference": -0.933, "mean_absolute_difference_as_percent_of_the_mean_size": 2.4, "mean_absolute_difference_in_changes_between_members_as_percent_of_their_mean_size": 9.4}}}]}